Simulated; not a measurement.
{"material": "I4/mmm Ca₂ZnN₂(001) on P6₃/mmc MoTe₂(0001)", "family": "junctions of semiconductors and insulators", "design": {"substrate": "MoTe2", "film": "Ca2ZnN2", "fit": 1}, "method": "One abrupt interface between two stoichiometric slabs in vacuum, at 0 K, with the film strained to the substrate. Indices are on the axes of each space group's standard setting. Each crystal was relaxed beforehand in r²SCAN+rVV10 in VASP. The learned potential PET-MAD ranked its faces and endings, and with D3 chose the arrangement, and but for magnetic metals and some other magnets set the film's thinning and inner displacements and each slab's far face, which DFT holds as they are. r²SCAN+rVV10 in our DFT code (PAW, 480 eV, dipole correction) relaxed up to 6 Å on each side of the interface, and the same atoms of each slab alone, for up to three pairs of endings. The values are those of the pair with the highest work of separation less the cost of its two cuts, which is the potential's less what the bare slabs gain in DFT. Band edges are those of the unstrained bulk crystals in HSE06, plus any spin–orbit shift from r²SCAN in VASP, lined up by the atoms' potentials in each slab's middle, and followed to the interface along any field there.", "check_against_measurements": {"summary": "The valence offsets were compared with published measurements on 103 pairs, whatever face was measured, and the conduction offsets on 40, many of them derived from measured gaps. They were 0.91 and 0.93 eV off (root mean square). Half of the valence offsets were within 0.38 eV, but 19 missed by over 1 eV, and the worst by 3.9 eV. Sorted afterwards, those with a face that is said to be made neutral by a partly filled plane, or with a warning of a field, did no better than predicting no change, and those with a gap of over 6 eV were about 1.2 eV off. The work and the dipole are unchecked. About a fifth of the library was added after this comparison: most of its magnets, ordered alloys and semimetals, every crystal of over 24 atoms, and those with Pr, Nd or a noble gas.", "properties": {"valence offset": {"bar": "missed, with a mean error in a change of 0.92 eV, against a bar of 0.35 and 1.76 for predicting no change", "least_change_taken_as_resolved": "0.95 eV"}, "conduction offset": {"bar": "missed, with a mean error in a change of 0.70 eV, against a bar of 0.35 and 1.42 for predicting no change", "least_change_taken_as_resolved": "0.95 eV"}}}, "known_limit": "Our DFT code often warns that a k-mesh, which is shifted off Γ, lacks the crystal's symmetry. For 107 bulk crystals with that warning, the HSE06 gaps were within 0.1 eV of VASP's. Its effect on the slabs is untested.", "warnings": ["Nothing tests how far the two crystals would react in time, or whether this interface could be grown. Other faces, endings or oxygen contents can give very different values."], "caution": "Some of these results are doubtful; see the notes after them.", "substrate": {"formula": "MoTe2", "space_group": "P6_3/mmc", "lattice_lengths_A": [3.546, 3.546, 14.239], "face": "(0001)", "cells_in_the_ending": 1, "outer_planes_before_relaxing": "Te, Mo at 1.8 Å", "on_the_relaxed_bare_face": "each element's outermost atom lies at a depth of 0.0 Å for Te and 1.8 Å for Mo", "hse06_gap_eV": 1.21, "r2scan_rvv10_gap_without_spin_orbit_coupling_eV": 0.9, "spin_orbit_coupling_included": true, "bare_ionisation_energy_eV": 5.14, "bare_electron_affinity_eV": 3.93}, "film": {"formula": "Ca2ZnN2", "space_group": "I4/mmm", "lattice_lengths_A": [3.563, 3.563, 12.53], "face": "(001)", "cells_in_the_ending": 1, "outer_planes_before_relaxing": "CaN, Zn at 2.0 Å", "on_the_relaxed_bare_face": "each element's outermost atom lies at a depth of 0.0 Å for Ca, 0.2 Å for N and 2.0 Å for Zn", "note": "The lattice lengths are the unstrained crystal's, and the bare levels the strained film's.", "hse06_gap_eV": 1.6, "r2scan_rvv10_gap_without_spin_orbit_coupling_eV": 0.94, "spin_orbit_coupling_included": true, "bare_ionisation_energy_eV": 2.68, "bare_electron_affinity_eV": 1.09}, "fit": "5 cells of Ca₂ZnN₂(001) on 6 of MoTe₂(0001), with [010] along [11-20], in 65.3 Å² and 172 atoms; the film is strained by +3.4% and −0.5% in the plane and −0.5% along its normal", "values": {"valence_offset_eV": 0.5, "conduction_offset_eV": 0.89, "work_of_separation_J_per_m2": 0.51, "shortest_distance_across_A": 3.3, "interface_dipole_eV": -1.96, "alignment": "staggered (type II), with the lower conduction edge in MoTe₂ and the higher valence edge in Ca₂ZnN₂"}, "standard_errors": {}, "definitions": {"valence_offset_eV": "The film's valence edge less the substrate's.", "conduction_offset_eV": "The film's conduction edge less the substrate's.", "work_of_separation_J_per_m2": "The energy to part the interface into two relaxed slabs, with the film still strained.", "shortest_distance_across_A": "The shortest distance between an atom of the substrate and one of the film.", "interface_dipole_eV": "How far joining raises the film's levels against the substrate's, from where a common vacuum level puts them."}, "search": ["the learned potential PET-MAD, with D3's dispersion, relaxed 32 placings, and has a work of separation of 0.59 J/m² for this one", "MoTe₂ ends, before relaxing and in one cell of its face, in Te, Mo at 1.8 Å", "Ca₂ZnN₂ ends, before relaxing and in one cell of its face, in CaN, Zn at 2.0 Å"], "other_endings": [], "bonding": "shortest distance across 3.30 Å (Ca–Te, the film's atom first); contacts within 1.17 times their covalent radii and 0.7 Å of both atoms' shortest: Ca–Te 7.7 per nm² at 3.30–3.51 Å", "structure": {"cell_A": [[3.546, 0.0, 0.0], [0.0, 18.425, 0.0], [0.0, 0.0, 64.0]], "symbols": "Te Mo Te Te Mo Te Te Mo Te Te Mo Te Te Mo Te Te Mo Te Te Mo Te Te Mo Te Te Mo Te Te Mo Te Te Mo Te Te Mo Te Te Mo Te Te Mo Te Te Mo Te Te Mo Te Te Mo Te Te Mo Te Te Mo Te Te Mo Te Te Mo Te Te Mo Te Te Mo Te Te Mo Te Ca N Zn N Ca Ca N Zn N Ca Ca N Zn N Ca Ca N Zn N Ca Ca N Zn N Ca Ca N Zn N Ca Ca N Zn N Ca Ca N Zn N Ca Ca N Zn N Ca Ca N Zn N Ca Ca N Zn N Ca Ca N Zn N Ca Ca N Zn N Ca Ca N Zn N Ca Ca N Zn N Ca Ca N Zn N Ca Ca N Zn N Ca Ca N Zn N Ca Ca N Zn N Ca Ca N Zn N Ca", "substrate_atoms": 72, "positions_from_the_learned_potential_A": [[1.77, 1.02, 6.57], [3.54, 2.05, 8.36], [1.77, 1.02, 10.16], [0.0, 2.05, 13.64], [1.77, 1.02, 15.43], [0.0, 2.05, 17.23], [1.77, 1.02, 20.76], [0.0, 2.05, 22.55], [1.77, 1.02, 24.35], [0.01, 2.03, 27.82], [1.79, 1.02, 29.62], [0.02, 2.04, 31.4], [3.54, 4.09, 6.57], [1.77, 5.12, 8.36], [3.54, 4.09, 10.16], [1.77, 5.12, 13.64], [3.55, 4.09, 15.43], [1.77, 5.12, 17.23], [3.55, 4.09, 20.76], [1.77, 5.12, 22.55], [3.55, 4.09, 24.35], [1.78, 5.11, 27.81], [0.01, 4.08, 29.6], [1.78, 5.09, 31.41], [1.77, 7.17, 6.57], [3.54, 8.19, 8.36], [1.77, 7.16, 10.16], [3.55, 8.19, 13.64], [1.77, 7.17, 15.43], [3.55, 8.19, 17.23], [1.77, 7.17, 20.76], [3.55, 8.19, 22.55], [1.77, 7.17, 24.35], [0.01, 8.18, 27.83], [1.79, 7.14, 29.62], [0.02, 8.14, 31.41], [3.54, 10.24, 6.57], [1.77, 11.26, 8.36], [3.54, 10.24, 10.16], [1.77, 11.26, 13.64], [3.55, 10.24, 15.43], [1.77, 11.26, 17.23], [3.55, 10.24, 20.76], [1.77, 11.26, 22.55], [3.55, 10.24, 24.35], [1.79, 11.24, 27.85], [0.01, 10.21, 29.65], [1.79, 11.23, 31.44], [1.77, 13.31, 6.57], [3.54, 14.33, 8.36], [1.77, 13.31, 10.16], [3.55, 14.33, 13.64], [1.77, 13.31, 15.43], [3.55, 14.33, 17.23], [1.77, 13.31, 20.76], [3.55, 14.33, 22.55], [1.77, 13.31, 24.35], [0.01, 14.31, 27.86], [1.78, 13.28, 29.65], [0.01, 14.32, 31.42], [3.54, 16.38, 6.57], [1.77, 17.4, 8.36], [3.54, 16.38, 10.16], [1.77, 17.4, 13.64], [3.55, 16.38, 15.43], [1.77, 17.4, 17.23], [3.55, 16.38, 20.76], [1.77, 17.4, 22.55], [3.55, 16.38, 24.35], [1.78, 17.38, 27.84], [0.01, 16.37, 29.65], [1.79, 17.41, 31.43], [2.25, 1.3, 57.43], [0.47, 17.88, 57.2], [0.48, 17.88, 55.37], [0.48, 17.88, 53.55], [2.25, 1.3, 53.36], [0.47, 17.88, 51.21], [2.25, 16.04, 51.0], [2.25, 1.3, 49.18], [2.25, 1.3, 47.35], [0.47, 17.88, 47.15], [2.25, 1.3, 44.97], [0.47, 17.88, 44.77], [0.47, 17.88, 42.95], [0.47, 17.88, 41.12], [2.25, 1.3, 40.92], [0.47, 17.88, 38.76], [2.25, 16.03, 38.59], [2.24, 1.31, 36.75], [2.23, 1.34, 34.94], [0.48, 17.9, 34.62], [2.25, 16.04, 57.43], [0.47, 14.2, 57.2], [0.48, 14.2, 55.37], [0.48, 14.19, 53.55], [2.25, 16.04, 53.36], [0.47, 14.19, 51.21], [2.25, 12.35, 51.0], [2.25, 16.04, 49.18], [2.25, 16.04, 47.35], [0.47, 14.19, 47.15], [2.25, 16.04, 44.97], [0.47, 14.19, 44.77], [0.47, 14.19, 42.95], [0.47, 14.19, 41.12], [2.25, 16.04, 40.92], [0.47, 14.19, 38.76], [2.24, 12.34, 38.59], [2.25, 16.06, 36.77], [2.25, 16.08, 34.96], [0.48, 14.22, 34.68], [2.25, 12.35, 57.43], [0.47, 10.51, 57.2], [0.48, 10.51, 55.37], [0.48, 10.51, 53.55], [2.25, 12.35, 53.36], [0.47, 10.51, 51.21], [2.25, 8.67, 51.0], [2.25, 12.35, 49.18], [2.25, 12.35, 47.35], [0.47, 10.51, 47.15], [2.25, 12.35, 44.97], [0.47, 10.51, 44.77], [0.47, 10.51, 42.95], [0.47, 10.51, 41.12], [2.25, 12.35, 40.92], [0.47, 10.51, 38.75], [2.25, 8.66, 38.58], [2.25, 12.36, 36.77], [2.26, 12.4, 34.96], [0.46, 10.54, 34.61], [2.25, 8.67, 57.43], [0.47, 6.83, 57.2], [0.48, 6.83, 55.37], [0.48, 6.82, 53.55], [2.25, 8.67, 53.36], [0.47, 6.82, 51.21], [2.25, 4.98, 51.0], [2.25, 8.67, 49.18], [2.25, 8.67, 47.35], [0.47, 6.82, 47.15], [2.25, 8.67, 44.97], [0.47, 6.82, 44.77], [0.47, 6.82, 42.95], [0.47, 6.82, 41.12], [2.25, 8.67, 40.92], [0.47, 6.83, 38.75], [2.24, 4.98, 38.58], [2.24, 8.69, 36.75], [2.22, 8.72, 34.94], [0.49, 6.86, 34.63], [2.25, 4.98, 57.43], [0.47, 3.14, 57.2], [0.48, 3.14, 55.37], [0.48, 3.14, 53.55], [2.25, 4.98, 53.36], [0.47, 3.14, 51.21], [2.25, 1.3, 51.0], [2.25, 4.98, 49.18], [2.25, 4.98, 47.35], [0.47, 3.14, 47.15], [2.25, 4.98, 44.97], [0.47, 3.14, 44.77], [0.47, 3.14, 42.95], [0.47, 3.14, 41.12], [2.25, 4.98, 40.92], [0.47, 3.14, 38.75], [2.25, 1.29, 38.58], [2.26, 5.0, 36.76], [2.29, 5.03, 34.95], [0.47, 3.16, 34.63]], "relaxed_positions_A": [[1.77, 1.02, 6.57], [3.54, 2.05, 8.36], [1.77, 1.02, 10.16], [0.0, 2.05, 13.64], [1.77, 1.02, 15.43], [0.0, 2.05, 17.23], [1.77, 1.02, 20.76], [0.0, 2.05, 22.55], [1.77, 1.02, 24.35], [0.01, 2.03, 27.82], [1.78, 1.02, 29.63], [0.01, 2.06, 31.4], [3.54, 4.09, 6.57], [1.77, 5.12, 8.36], [3.54, 4.09, 10.16], [1.77, 5.12, 13.64], [3.55, 4.09, 15.43], [1.77, 5.12, 17.23], [3.55, 4.09, 20.76], [1.77, 5.12, 22.55], [3.55, 4.09, 24.35], [1.77, 5.11, 27.8], [-0.0, 4.09, 29.6], [1.77, 5.1, 31.39], [1.77, 7.17, 6.57], [3.54, 8.19, 8.36], [1.77, 7.16, 10.16], [3.55, 8.19, 13.64], [1.77, 7.17, 15.43], [3.55, 8.19, 17.23], [1.77, 7.17, 20.76], [3.55, 8.19, 22.55], [1.77, 7.17, 24.35], [0.01, 8.18, 27.81], [1.78, 7.14, 29.6], [0.01, 8.14, 31.4], [3.54, 10.24, 6.57], [1.77, 11.26, 8.36], [3.54, 10.24, 10.16], [1.77, 11.26, 13.64], [3.55, 10.24, 15.43], [1.77, 11.26, 17.23], [3.55, 10.24, 20.76], [1.77, 11.26, 22.55], [3.55, 10.24, 24.35], [1.78, 11.24, 27.85], [0.0, 10.2, 29.64], [1.78, 11.22, 31.43], [1.77, 13.31, 6.57], [3.54, 14.33, 8.36], [1.77, 13.31, 10.16], [3.55, 14.33, 13.64], [1.77, 13.31, 15.43], [3.55, 14.33, 17.23], [1.77, 13.31, 20.76], [3.55, 14.33, 22.55], [1.77, 13.31, 24.35], [0.01, 14.32, 27.86], [1.78, 13.28, 29.66], [0.0, 14.32, 31.43], [3.54, 16.38, 6.57], [1.77, 17.4, 8.36], [3.54, 16.38, 10.16], [1.77, 17.4, 13.64], [3.55, 16.38, 15.43], [1.77, 17.4, 17.23], [3.55, 16.38, 20.76], [1.77, 17.4, 22.55], [3.55, 16.38, 24.35], [1.78, 17.38, 27.85], [0.0, 16.37, 29.66], [1.78, 17.42, 31.43], [2.25, 1.31, 57.44], [0.47, 17.89, 57.22], [0.48, 17.89, 55.39], [0.48, 17.89, 53.57], [2.25, 1.31, 53.38], [0.48, 17.89, 51.22], [2.25, 16.05, 51.02], [2.25, 1.31, 49.19], [2.25, 1.31, 47.37], [0.48, 17.89, 47.17], [2.25, 1.31, 44.99], [0.48, 17.89, 44.79], [0.48, 17.89, 42.96], [0.48, 17.89, 41.14], [2.25, 1.31, 40.93], [0.48, 17.89, 38.76], [2.25, 16.05, 38.58], [2.24, 1.31, 36.75], [2.24, 1.32, 34.94], [0.48, 17.9, 34.63], [2.25, 16.05, 57.44], [0.47, 14.21, 57.22], [0.48, 14.21, 55.39], [0.48, 14.2, 53.57], [2.25, 16.05, 53.38], [0.48, 14.2, 51.22], [2.25, 12.36, 51.02], [2.25, 16.05, 49.19], [2.25, 16.05, 47.37], [0.48, 14.2, 47.17], [2.25, 16.05, 44.99], [0.48, 14.2, 44.79], [0.48, 14.2, 42.96], [0.48, 14.2, 41.14], [2.25, 16.05, 40.93], [0.48, 14.2, 38.77], [2.25, 12.36, 38.58], [2.25, 16.06, 36.76], [2.26, 16.07, 34.95], [0.48, 14.22, 34.69], [2.25, 12.36, 57.44], [0.47, 10.52, 57.22], [0.48, 10.52, 55.39], [0.48, 10.52, 53.57], [2.25, 12.36, 53.38], [0.48, 10.52, 51.22], [2.25, 8.68, 51.02], [2.25, 12.36, 49.19], [2.25, 12.36, 47.37], [0.48, 10.52, 47.17], [2.25, 12.36, 44.99], [0.48, 10.52, 44.79], [0.48, 10.52, 42.96], [0.48, 10.52, 41.14], [2.25, 12.36, 40.93], [0.48, 10.52, 38.76], [2.25, 8.68, 38.57], [2.25, 12.37, 36.76], [2.26, 12.38, 34.95], [0.48, 10.54, 34.62], [2.25, 8.68, 57.44], [0.47, 6.84, 57.22], [0.48, 6.84, 55.39], [0.48, 6.83, 53.57], [2.25, 8.68, 53.38], [0.48, 6.83, 51.22], [2.25, 4.99, 51.02], [2.25, 8.68, 49.19], [2.25, 8.68, 47.37], [0.48, 6.83, 47.17], [2.25, 8.68, 44.99], [0.48, 6.83, 44.79], [0.48, 6.83, 42.96], [0.48, 6.83, 41.14], [2.25, 8.68, 40.93], [0.48, 6.84, 38.76], [2.25, 4.99, 38.58], [2.24, 8.69, 36.75], [2.24, 8.7, 34.93], [0.48, 6.86, 34.63], [2.25, 4.99, 57.44], [0.47, 3.15, 57.22], [0.48, 3.15, 55.39], [0.48, 3.15, 53.57], [2.25, 4.99, 53.38], [0.48, 3.15, 51.22], [2.25, 1.31, 51.02], [2.25, 4.99, 49.19], [2.25, 4.99, 47.37], [0.48, 3.15, 47.17], [2.25, 4.99, 44.99], [0.48, 3.15, 44.79], [0.48, 3.15, 42.96], [0.48, 3.15, 41.14], [2.25, 4.99, 40.93], [0.48, 3.15, 38.76], [2.25, 1.31, 38.57], [2.26, 5.0, 36.75], [2.27, 5.01, 34.94], [0.48, 3.15, 34.64]], "largest_force_eV_per_A": 0.02}, "notes_on_the_results": {"warnings": ["The joined cell has next to no gap in r²SCAN, so the offsets depend on how the states there are filled."]}, "run_times": ["structure search with the learned potential PET-MAD and D3 (172 atoms): 256 s on 16 vCPUs (AMD EPYC).", "r²SCAN+rVV10 potentials and edges of a bulk crystal in our DFT code, 2 runs (5 to 6 atoms): 4 to 7 s each on 16 vCPUs (AMD EPYC, Intel Xeon).", "HSE06 band edges of a bulk crystal in our DFT code, 2 runs (5 to 6 atoms): 6 to 31 s each on 16 vCPUs (AMD EPYC, Intel Xeon).", "r²SCAN+rVV10 relaxation of a slab in our DFT code, 3 runs (72 to 172 atoms): 69 to 2,032 s each on 16 vCPUs (AMD EPYC, Intel Xeon).", "r²SCAN+rVV10 single point of a slab in our DFT code, 3 runs (72 to 172 atoms): 59 to 883 s each on 16 vCPUs (AMD EPYC, Intel Xeon)."]}